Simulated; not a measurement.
{"formula": "Ac2Ti2O7", "space_group": "Cmc2_1", "property": "Bader charges", "method": {"name": "r²SCAN, with Bader's analysis of the density", "program": "our DFT code", "known_error": "In our tests on over 100 crystals, our DFT code's and VASP's mean charges of an element differed by 0.01 e in the median, and by about 0.3 e at most, in perchlorates, where our DFT code's match a calculation with all the electrons."}, "notes": ["Sites are numbered by element in the order of the structure's list, and are given only where an element's atoms differ by 0.05 e or more.", "A Bader charge is not an oxidation state: in a salt it's usually smaller, and in an alloy it also counts how the atoms share the space.", "Our own script averages the atoms' charges, and gives any maximum of the density on a bond between two like atoms of a non-metal or metalloid to those atoms.", "The values leave out spin–orbit coupling.", "The remaining notes are on the crystal's structure and ground state.", "In a wide-gap oxide of Ti, V, Nb, Ta, Mo or W, the gap in r²SCAN is typically 0 to 15% below the measured edge of absorption, by our tests."], "structure": {"cell": {"a": 3.98, "b": 25.906, "c": 5.677}, "sites": [["Ac", "4a", 0, 0.0535, 0], ["Ac", "4a", 0, 0.1992, 0.4219], ["Ti", "4a", 0, 0.3358, 0.4519], ["Ti", "4a", 0, 0.4395, 0.9947], ["O", "4a", 0, 0.0515, 0.5176], ["O", "4a", 0, 0.155, 0.9864], ["O", "4a", 0, 0.2824, 0.6708], ["O", "4a", 0, 0.2954, 0.1978], ["O", "4a", 0, 0.3865, 0.7898], ["O", "4a", 0, 0.4045, 0.2966], ["O", "4a", 0, 0.4925, 0.7527]], "relaxed_in": "r²SCAN", "starting_structure": "a guess, made by putting other elements into another crystal's structure, and relaxing or resizing it with learned potentials"}, "values": {"mean_charges_e": {"Ac": 2.32, "Ti": 2.3, "O": -1.32}, "charges_of_unlike_sites_e": {"Ac1": 2.3, "Ac2": 2.35, "O1": -1.35, "O2": -1.33, "O3": -1.32, "O4": -1.27, "O5": -1.27, "O6": -1.33, "O7": -1.37}, "mean_basin_volumes_Å3": {"Ac": 20.4, "Ti": 7.0, "O": 13.1}}, "ground_state": {"method": "r²SCAN", "program": "our DFT code", "energy_above_hull_meV_per_atom": 0, "magnetic_order": "none"}, "run_times": {"this_property": ["Our DFT code, r²SCAN single point with Bader charges (22 atoms, 160 k-points): 31 s on 16 vCPUs (Intel Xeon)."]}}